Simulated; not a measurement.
{"formula": "AcCu2GeSi", "space_group": "I4mm", "property": "Bader charges", "method": {"name": "r²SCAN, with Bader's analysis of the density", "program": "our DFT code", "known_error": "In our tests on over 100 crystals, our DFT code's and VASP's mean charges of an element differed by 0.01 e in the median, and by about 0.3 e at most, in perchlorates, where our DFT code's match a calculation with all the electrons."}, "notes": ["A Bader charge is not an oxidation state: in a salt it's usually smaller, and in an alloy it also counts how the atoms share the space.", "Our own script averages the atoms' charges, and gives any maximum of the density on a bond between two like atoms of a non-metal or metalloid to those atoms.", "Electrons between the atoms, as in an electride, count as an atom's unless the density has a maximum there.", "The values leave out spin–orbit coupling."], "structure": {"cell": {"a": 4.301, "c": 10.08}, "sites": [["Ac", "2a", 0, 0, 0], ["Cu", "4b", 0, 0.5, 0.2457], ["Ge", "2a", 0, 0, 0.3755], ["Si", "2a", 0, 0, 0.6305]], "relaxed_in": "r²SCAN", "starting_structure": "a guess, made by putting other elements into another crystal's structure, and relaxing or resizing it with learned potentials"}, "values": {"mean_charges_e": {"Ac": 1.68, "Cu": -0.23, "Ge": -0.71, "Si": -0.5}, "mean_basin_volumes_Å3": {"Ac": 23.6, "Cu": 15.0, "Ge": 20.7, "Si": 19.0}}, "ground_state": {"method": "r²SCAN", "program": "our DFT code", "energy_above_hull_meV_per_atom": 0, "magnetic_order": "none"}, "run_times": {"this_property": ["Our DFT code, r²SCAN single point with Bader charges (5 atoms, 972 k-points): 33 s on 4 vCPUs (Intel Xeon)."]}}